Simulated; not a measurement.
{"material": "I4/mmm Sr₂TiO₄(001) on I-4 ZnGa₂Se₄(100)", "family": "junctions of semiconductors and insulators", "design": {"substrate": "ZnGa2Se4", "film": "Sr2TiO4", "fit": 1}, "method": "One abrupt interface between two stoichiometric slabs in vacuum, at 0 K, with the film strained to the substrate. Indices are on the axes of each space group's standard setting. Each crystal was relaxed beforehand in r²SCAN+rVV10 in VASP. The learned potential PET-MAD ranked its faces and endings, and with D3 chose the arrangement, and but for magnetic metals and some other magnets set the film's thinning and inner displacements and each slab's far face, which DFT holds as they are. r²SCAN+rVV10 in our DFT code (PAW, 480 eV, dipole correction) relaxed up to 6 Å on each side of the interface, and the same atoms of each slab alone, for up to three pairs of endings. The values are those of the pair with the highest work of separation less the cost of its two cuts, which is the potential's less what the bare slabs gain in DFT. Band edges are those of the unstrained bulk crystals in HSE06, plus any spin–orbit shift from r²SCAN in VASP, lined up by the atoms' potentials in each slab's middle, and followed to the interface along any field there.", "check_against_measurements": {"summary": "The valence offsets were compared with published measurements on 103 pairs, whatever face was measured, and the conduction offsets on 40, many of them derived from measured gaps. They were 0.91 and 0.93 eV off (root mean square). Half of the valence offsets were within 0.38 eV, but 19 missed by over 1 eV, and the worst by 3.9 eV. Sorted afterwards, those with a face that is said to be made neutral by a partly filled plane, or with a warning of a field, did no better than predicting no change, and those with a gap of over 6 eV were about 1.2 eV off. The work and the dipole are unchecked. About a fifth of the library was added after this comparison: most of its magnets, ordered alloys and semimetals, every crystal of over 24 atoms, and those with Pr, Nd or a noble gas.", "properties": {"valence offset": {"bar": "missed, with a mean error in a change of 0.92 eV, against a bar of 0.35 and 1.76 for predicting no change", "least_change_taken_as_resolved": "0.95 eV"}, "conduction offset": {"bar": "missed, with a mean error in a change of 0.70 eV, against a bar of 0.35 and 1.42 for predicting no change", "least_change_taken_as_resolved": "0.95 eV"}}}, "known_limit": "Our DFT code often warns that a k-mesh, which is shifted off Γ, lacks the crystal's symmetry. For 107 bulk crystals with that warning, the HSE06 gaps were within 0.1 eV of VASP's. Its effect on the slabs is untested.", "warnings": ["Nothing tests how far the two crystals would react in time, or whether this interface could be grown. Other faces, endings or oxygen contents can give very different values."], "caution": "Some of these results are doubtful; see the notes after them.", "substrate": {"formula": "ZnGa2Se4", "space_group": "I-4", "lattice_lengths_A": [5.533, 5.533, 10.876], "face": "(100)", "cells_in_the_ending": 1, "outer_planes_before_relaxing": "Se₂, ZnGa₂ at 1.5 Å, Se₄ at 2.9 Å (the cut goes through a plane of Se₄, and leaves it partly filled, with Se₂)", "on_the_relaxed_bare_face": "each element's outermost atom lies at a depth of 0.0 Å for Se, 1.3 Å for Ga and 1.8 Å for Zn", "hse06_gap_eV": 2.43, "r2scan_rvv10_gap_without_spin_orbit_coupling_eV": 2.05, "spin_orbit_coupling_included": true, "bare_ionisation_energy_eV": 6.77, "bare_electron_affinity_eV": 4.34}, "film": {"formula": "Sr2TiO4", "space_group": "I4/mmm", "lattice_lengths_A": [3.881, 3.881, 12.579], "face": "(001)", "cells_in_the_ending": 1, "outer_planes_before_relaxing": "SrO, TiO₂ at 2.0 Å", "on_the_relaxed_bare_face": "each element's outermost atom lies at a depth of 0.0 Å for O, 0.2 Å for Sr and 1.9 Å for Ti", "note": "The lattice lengths are the unstrained crystal's, and the bare levels the strained film's.", "hse06_gap_eV": 3.53, "r2scan_rvv10_gap_without_spin_orbit_coupling_eV": 2.43, "spin_orbit_coupling_included": true, "bare_ionisation_energy_eV": 4.85, "bare_electron_affinity_eV": 1.32}, "fit": "4 cells of Sr₂TiO₄(001) on 1 of ZnGa₂Se₄(100), with [1-10] along [010], in 60.2 Å² and 133 atoms; the film is strained by +0.8% and −0.9% in the plane and +0.2% along its normal", "values": {"valence_offset_eV": 1.19, "conduction_offset_eV": 2.29, "work_of_separation_J_per_m2": 0.32, "shortest_distance_across_A": 2.97, "interface_dipole_eV": -0.73, "alignment": "staggered (type II), with the lower conduction edge in ZnGa₂Se₄ and the higher valence edge in Sr₂TiO₄"}, "standard_errors": {}, "definitions": {"valence_offset_eV": "The film's valence edge less the substrate's.", "conduction_offset_eV": "The film's conduction edge less the substrate's.", "work_of_separation_J_per_m2": "The energy to part the interface into two relaxed slabs, with the film still strained.", "shortest_distance_across_A": "The shortest distance between an atom of the substrate and one of the film.", "interface_dipole_eV": "How far joining raises the film's levels against the substrate's, from where a common vacuum level puts them."}, "search": ["the learned potential PET-MAD, with D3's dispersion, relaxed 32 placings, and has a work of separation of 0.52 J/m² for this one", "ZnGa₂Se₄ ends, before relaxing and in one cell of its face, in Se₂, ZnGa₂ at 1.5 Å, Se₄ at 2.9 Å (the cut goes through a plane of Se₄, and leaves it partly filled, with Se₂)", "Sr₂TiO₄ ends, before relaxing and in one cell of its face, in SrO, TiO₂ at 2.0 Å"], "other_endings": [], "bonding": "shortest distance across 2.97 Å (O–Se, the film's atom first); contacts within 1.17 times their covalent radii and 0.7 Å of both atoms' shortest: Sr–Se 6.6 per nm² at 3.29–3.34 Å", "structure": {"cell_A": [[5.533, 0.0, 0.0], [0.0, 10.876, 0.0], [0.0, 0.0, 51.84]], "symbols": "Se Se Zn Ga Ga Se Se Se Se Zn Ga Ga Se Se Se Se Zn Ga Ga Se Se Se Se Zn Ga Ga Se Se Se Se Zn Ga Ga Se Se Se Se Zn Ga Ga Se Se Se Se Zn Ga Ga Se Se O Sr Ti O O Sr O O Sr Ti O O Sr O O Sr Ti O O Sr O O Sr Ti O O Sr O O Sr Ti O O Sr O O Sr Ti O O Sr O O Sr Ti O O Sr O O Sr Ti O O Sr O O Sr Ti O O Sr O O Sr Ti O O Sr O O Sr Ti O O Sr O O Sr Ti O O Sr O", "substrate_atoms": 49, "positions_from_the_learned_potential_A": [[1.45, 1.27, 6.51], [4.11, 4.16, 6.61], [0.33, 0.43, 8.35], [5.2, 5.01, 8.44], [2.74, 2.65, 7.86], [4.11, 6.92, 9.38], [1.46, 9.43, 9.42], [1.4, 3.94, 9.57], [4.12, 1.5, 9.58], [2.76, 5.48, 10.89], [2.79, 10.86, 10.87], [0.01, 8.17, 10.89], [1.34, 1.43, 12.19], [4.23, 4.01, 12.22], [4.06, 9.43, 12.33], [1.44, 6.89, 12.36], [0.0, 0.0, 13.66], [0.0, 5.44, 13.66], [2.77, 2.72, 13.66], [4.1, 6.89, 14.95], [1.47, 9.43, 14.99], [1.29, 3.99, 15.09], [4.2, 1.45, 15.13], [2.77, 5.44, 16.42], [2.77, 0.0, 16.42], [0.0, 8.16, 16.42], [1.33, 1.45, 17.72], [4.24, 3.99, 17.75], [4.06, 9.43, 17.86], [1.44, 6.89, 17.89], [0.0, 0.0, 19.19], [0.0, 5.44, 19.19], [2.77, 2.72, 19.19], [4.11, 6.91, 20.49], [1.46, 9.41, 20.54], [1.3, 4.01, 20.64], [4.2, 1.43, 20.68], [2.75, 5.5, 21.91], [2.76, 10.85, 21.95], [5.52, 8.17, 21.97], [1.42, 1.49, 23.28], [4.12, 3.97, 23.29], [4.04, 9.39, 23.44], [1.44, 6.93, 23.5], [5.23, 0.35, 24.44], [0.32, 5.04, 24.38], [2.81, 2.64, 24.93], [1.42, 4.13, 26.21], [4.13, 1.25, 26.29], [5.32, 0.18, 45.33], [2.57, 0.19, 45.17], [5.33, 0.19, 43.39], [1.17, 1.54, 43.38], [1.17, 9.7, 43.38], [2.56, 0.19, 41.53], [5.32, 0.18, 41.38], [2.56, 0.18, 39.06], [5.33, 0.18, 38.9], [2.56, 0.18, 37.07], [1.18, 9.7, 37.07], [1.18, 1.54, 37.07], [5.33, 0.18, 35.23], [2.56, 0.18, 35.08], [5.32, 0.19, 32.79], [2.55, 0.2, 32.59], [5.32, 0.19, 30.74], [1.18, 1.54, 30.78], [1.18, 9.69, 30.82], [2.51, 0.16, 28.92], [5.43, 0.1, 28.85], [5.32, 5.62, 45.33], [2.57, 5.63, 45.17], [5.33, 5.62, 43.39], [1.17, 6.98, 43.38], [1.17, 4.26, 43.38], [2.56, 5.63, 41.53], [5.32, 5.62, 41.38], [2.56, 5.62, 39.06], [5.33, 5.62, 38.9], [2.56, 5.62, 37.07], [1.18, 4.26, 37.07], [1.18, 6.98, 37.07], [5.33, 5.62, 35.23], [2.56, 5.62, 35.08], [5.32, 5.61, 32.78], [2.56, 5.61, 32.59], [5.32, 5.62, 30.73], [1.18, 6.98, 30.77], [1.17, 4.27, 30.75], [2.57, 5.66, 28.94], [5.29, 5.67, 28.82], [2.55, 2.9, 45.33], [5.33, 2.91, 45.17], [2.56, 2.91, 43.39], [3.94, 4.26, 43.38], [3.94, 1.54, 43.38], [5.33, 2.91, 41.53], [2.55, 2.9, 41.38], [5.33, 2.9, 39.06], [2.56, 2.9, 38.9], [5.33, 2.9, 37.07], [3.94, 1.54, 37.07], [3.94, 4.26, 37.07], [2.56, 2.9, 35.23], [5.33, 2.9, 35.08], [2.58, 2.9, 32.78], [5.31, 2.91, 32.58], [2.55, 2.91, 30.71], [3.94, 4.26, 30.75], [3.95, 1.53, 30.73], [5.31, 2.91, 28.88], [2.54, 2.9, 28.83], [2.55, 8.34, 45.33], [5.33, 8.35, 45.17], [2.56, 8.34, 43.39], [3.94, 9.7, 43.38], [3.94, 6.98, 43.38], [5.33, 8.35, 41.53], [2.55, 8.34, 41.38], [5.33, 8.34, 39.06], [2.56, 8.34, 38.9], [5.33, 8.34, 37.07], [3.94, 6.98, 37.07], [3.94, 9.7, 37.07], [2.56, 8.34, 35.23], [5.33, 8.34, 35.08], [2.58, 8.33, 32.79], [5.31, 8.34, 32.6], [2.55, 8.35, 30.76], [3.94, 9.7, 30.77], [3.94, 6.98, 30.78], [5.32, 8.35, 28.97], [2.55, 8.34, 28.83]], "relaxed_positions_A": [[1.45, 1.27, 6.51], [4.11, 4.16, 6.61], [0.33, 0.43, 8.35], [5.2, 5.01, 8.44], [2.74, 2.65, 7.86], [4.11, 6.92, 9.38], [1.46, 9.43, 9.42], [1.4, 3.94, 9.57], [4.12, 1.5, 9.58], [2.76, 5.48, 10.89], [2.79, 10.86, 10.87], [0.01, 8.17, 10.89], [1.34, 1.43, 12.19], [4.23, 4.01, 12.22], [4.06, 9.43, 12.33], [1.44, 6.89, 12.36], [0.0, 0.0, 13.66], [0.0, 5.44, 13.66], [2.77, 2.72, 13.66], [4.1, 6.89, 14.95], [1.47, 9.43, 14.99], [1.29, 3.99, 15.09], [4.2, 1.45, 15.13], [2.77, 5.44, 16.42], [2.77, 0.0, 16.42], [0.0, 8.16, 16.42], [1.33, 1.45, 17.72], [4.24, 3.99, 17.75], [4.06, 9.43, 17.86], [1.44, 6.89, 17.89], [0.0, 0.0, 19.19], [0.0, 5.44, 19.19], [2.77, 2.72, 19.19], [4.1, 6.91, 20.47], [1.46, 9.42, 20.51], [1.3, 4.01, 20.63], [4.2, 1.43, 20.66], [2.77, 5.51, 21.94], [2.75, 10.86, 21.95], [5.52, 8.16, 21.96], [1.42, 1.51, 23.24], [4.11, 3.98, 23.29], [4.06, 9.42, 23.41], [1.42, 6.92, 23.48], [5.24, 0.4, 24.44], [0.35, 5.0, 24.43], [2.82, 2.63, 24.98], [1.43, 4.09, 26.26], [4.14, 1.25, 26.3], [5.31, 0.18, 45.3], [2.56, 0.19, 45.13], [5.32, 0.19, 43.36], [1.17, 1.54, 43.34], [1.17, 9.7, 43.35], [2.56, 0.19, 41.5], [5.31, 0.18, 41.34], [2.55, 0.18, 39.03], [5.32, 0.18, 38.87], [2.55, 0.18, 37.04], [1.17, 9.7, 37.04], [1.17, 1.54, 37.04], [5.32, 0.18, 35.2], [2.55, 0.18, 35.04], [5.31, 0.21, 32.74], [2.56, 0.19, 32.59], [5.32, 0.18, 30.73], [1.17, 1.55, 30.73], [1.17, 9.7, 30.79], [2.52, 0.15, 28.94], [5.4, 0.11, 28.79], [5.31, 5.62, 45.3], [2.56, 5.63, 45.13], [5.32, 5.62, 43.36], [1.17, 6.98, 43.34], [1.17, 4.26, 43.35], [2.56, 5.63, 41.5], [5.31, 5.62, 41.34], [2.55, 5.62, 39.03], [5.32, 5.62, 38.87], [2.55, 5.62, 37.04], [1.17, 4.26, 37.04], [1.17, 6.98, 37.04], [5.32, 5.62, 35.2], [2.55, 5.62, 35.04], [5.32, 5.61, 32.74], [2.56, 5.62, 32.59], [5.32, 5.62, 30.73], [1.17, 6.98, 30.75], [1.17, 4.27, 30.73], [2.57, 5.66, 28.95], [5.31, 5.65, 28.78], [2.55, 2.9, 45.3], [5.33, 2.91, 45.13], [2.56, 2.91, 43.36], [3.93, 4.26, 43.34], [3.93, 1.54, 43.35], [5.32, 2.91, 41.5], [2.55, 2.9, 41.34], [5.32, 2.9, 39.03], [2.55, 2.9, 38.87], [5.32, 2.9, 37.04], [3.94, 1.54, 37.04], [3.94, 4.26, 37.04], [2.55, 2.9, 35.2], [5.32, 2.9, 35.04], [2.57, 2.9, 32.72], [5.31, 2.9, 32.58], [2.55, 2.91, 30.72], [3.94, 4.26, 30.73], [3.93, 1.54, 30.69], [5.31, 2.91, 28.92], [2.53, 2.93, 28.76], [2.55, 8.34, 45.3], [5.33, 8.35, 45.13], [2.56, 8.34, 43.36], [3.93, 9.7, 43.34], [3.93, 6.98, 43.35], [5.32, 8.35, 41.5], [2.55, 8.34, 41.34], [5.32, 8.34, 39.03], [2.55, 8.34, 38.87], [5.32, 8.34, 37.04], [3.94, 6.98, 37.04], [3.94, 9.7, 37.04], [2.55, 8.34, 35.2], [5.32, 8.34, 35.04], [2.57, 8.33, 32.75], [5.32, 8.34, 32.59], [2.55, 8.34, 30.75], [3.94, 9.7, 30.75], [3.94, 6.98, 30.75], [5.32, 8.34, 28.96], [2.54, 8.34, 28.8]], "largest_force_eV_per_A": 0.03}, "notes_on_the_results": {"warnings": ["ZnGa₂Se₄'s bare levels, and so the dipole, are those of its partly filled plane, and may be far from a real surface's. So may the line-up, where the crystals hardly bond."]}, "run_times": ["structure search with the learned potential PET-MAD and D3 (133 atoms): 286 s on 16 vCPUs (AMD EPYC).", "r²SCAN+rVV10 potentials and edges of a bulk crystal in our DFT code, 2 runs (7 atoms): 4 to 11 s each on 16 vCPUs (AMD EPYC).", "HSE06 band edges of a bulk crystal in our DFT code, 2 runs (7 atoms): 5 to 11 s each on 16 vCPUs (AMD EPYC).", "r²SCAN+rVV10 relaxation of a slab in our DFT code, 3 runs (49 to 133 atoms): 57 to 747 s each on 16 vCPUs (AMD EPYC, Intel Xeon).", "r²SCAN+rVV10 single point of a slab in our DFT code, 3 runs (49 to 133 atoms): 16 to 186 s each on 16 vCPUs (AMD EPYC)."]}